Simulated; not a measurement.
{"material": "I4/m Ga₂Te₅(101) on P-3m1 MgAl₂C₂(10-11)", "family": "junctions of semiconductors and insulators", "design": {"substrate": "MgAl2C2", "film": "Ga2Te5", "fit": 1}, "method": "One abrupt interface between two stoichiometric slabs in vacuum, at 0 K, with the film strained to the substrate. Indices are on the axes of each space group's standard setting. Each crystal was relaxed beforehand in r²SCAN+rVV10 in VASP. The learned potential PET-MAD ranked its faces and endings, and with D3 chose the arrangement, and but for magnetic metals and some other magnets set the film's thinning and inner displacements and each slab's far face, which DFT holds as they are. r²SCAN+rVV10 in our DFT code (PAW, 480 eV, dipole correction) relaxed up to 6 Å on each side of the interface, and the same atoms of each slab alone, for up to three pairs of endings. The values are those of the pair with the highest work of separation less the cost of its two cuts, which is the potential's less what the bare slabs gain in DFT. Band edges are those of the unstrained bulk crystals in HSE06, plus any spin–orbit shift from r²SCAN in VASP, lined up by the atoms' potentials in each slab's middle, and followed to the interface along any field there.", "check_against_measurements": {"summary": "The valence offsets were compared with published measurements on 103 pairs, whatever face was measured, and the conduction offsets on 40, many of them derived from measured gaps. They were 0.91 and 0.93 eV off (root mean square). Half of the valence offsets were within 0.38 eV, but 19 missed by over 1 eV, and the worst by 3.9 eV. Sorted afterwards, those with a face that is said to be made neutral by a partly filled plane, or with a warning of a field, did no better than predicting no change, and those with a gap of over 6 eV were about 1.2 eV off. The work and the dipole are unchecked. About a fifth of the library was added after this comparison: most of its magnets, ordered alloys and semimetals, every crystal of over 24 atoms, and those with Pr, Nd or a noble gas.", "properties": {"valence offset": {"bar": "missed, with a mean error in a change of 0.92 eV, against a bar of 0.35 and 1.76 for predicting no change", "least_change_taken_as_resolved": "0.95 eV"}, "conduction offset": {"bar": "missed, with a mean error in a change of 0.70 eV, against a bar of 0.35 and 1.42 for predicting no change", "least_change_taken_as_resolved": "0.95 eV"}}}, "warnings": ["Nothing tests how far the two crystals would react in time, or whether this interface could be grown. Other faces, endings or oxygen contents can give very different values."], "caution": "Some of these results are doubtful; see the notes after them.", "substrate": {"formula": "MgAl2C2", "space_group": "P-3m1", "lattice_lengths_A": [3.366, 3.366, 5.76], "face": "(10-11)", "cells_in_the_ending": 1, "outer_planes_before_relaxing": "Al, MgC at 0.7 Å, C at 1.0 Å, Al at 1.6 Å", "on_the_relaxed_bare_face": "each element's outermost atom lies at a depth of 0.0 Å for Al, 0.4 Å for C and 0.6 Å for Mg", "hse06_gap_eV": 2.53, "r2scan_rvv10_gap_without_spin_orbit_coupling_eV": 2.13, "spin_orbit_coupling_included": false, "bare_ionisation_energy_eV": 4.1, "bare_electron_affinity_eV": 1.58}, "film": {"formula": "Ga2Te5", "space_group": "I4/m", "lattice_lengths_A": [8.016, 8.016, 6.861], "face": "(101)", "cells_in_the_ending": 1, "outer_planes_before_relaxing": "Te, Ga at 0.4 Å, Te at 0.8 Å, Te at 1.7 Å", "on_the_relaxed_bare_face": "each element's outermost atom lies at a depth of 0.0 Å for Te and 1.5 Å for Ga", "note": "The lattice lengths are the unstrained crystal's, and the bare levels the strained film's.", "hse06_gap_eV": 1.5, "r2scan_rvv10_gap_without_spin_orbit_coupling_eV": 1.18, "spin_orbit_coupling_included": true, "bare_ionisation_energy_eV": 5.49, "bare_electron_affinity_eV": 4.0}, "fit": "1 cell of Ga₂Te₅(101) on 2 of MgAl₂C₂(10-11), with [11-1] along [2-1-1-3], in 43.5 Å² and 105 atoms; the film is strained by +2.4% and +0.4% in the plane and −0.5% along its normal", "values": {"valence_offset_eV": 0.6, "conduction_offset_eV": -0.43, "work_of_separation_J_per_m2": 0.74, "shortest_distance_across_A": 2.19, "interface_dipole_eV": 1.98, "alignment": "straddling (type I), with the lower conduction edge in Ga₂Te₅ and the higher valence edge in Ga₂Te₅"}, "standard_errors": {}, "definitions": {"valence_offset_eV": "The film's valence edge less the substrate's.", "conduction_offset_eV": "The film's conduction edge less the substrate's.", "work_of_separation_J_per_m2": "The energy to part the interface into two relaxed slabs, with the film still strained.", "shortest_distance_across_A": "The shortest distance between an atom of the substrate and one of the film.", "interface_dipole_eV": "How far joining raises the film's levels against the substrate's, from where a common vacuum level puts them."}, "search": ["the learned potential PET-MAD, with D3's dispersion, relaxed 32 placings, and has a work of separation of 0.75 J/m² for this one", "MgAl₂C₂ ends, before relaxing and in one cell of its face, in Al, MgC at 0.7 Å, C at 1.0 Å, Al at 1.6 Å", "Ga₂Te₅ ends, before relaxing and in one cell of its face, in Te, Ga at 0.4 Å, Te at 0.8 Å, Te at 1.7 Å"], "other_endings": [], "bonding": "shortest distance across 2.19 Å (Ga–C, the film's atom first); contacts within 1.17 times their covalent radii and 0.7 Å of both atoms' shortest: Ga–C 2.3 per nm² at 2.19 Å, Te–C 2.3 per nm² at 2.26 Å, Te–Al 6.9 per nm² at 2.66–2.80 Å, Ga–Al 4.6 per nm² at 2.74–2.79 Å", "structure": {"cell_A": [[1.683, 6.456, 0.0], [-6.732, 0.0, 0.0], [0.0, 0.0, 57.6]], "symbols": "Al C Mg C Al Al C Mg C Al Al C Mg C Al Al C Mg C Al Al C Mg C Al Al C Mg C Al Al C Mg C Al Al C Mg C Al Al C Mg C Al Al C Mg C Al Al C Mg C Al Al C Mg C Al Al C Mg C Al Al C Mg C Al Te Ga Te Te Te Ga Te Te Ga Te Te Te Ga Te Te Ga Te Te Te Ga Te Te Ga Te Te Te Ga Te Te Ga Te Te Te Ga Te", "substrate_atoms": 70, "positions_from_the_learned_potential_A": [[-3.37, 2.27, 7.29], [-1.68, 3.17, 7.73], [-3.36, 5.13, 7.87], [-3.37, 0.4, 8.11], [-1.69, 1.17, 8.81], [-1.68, 3.65, 9.69], [-3.37, 4.5, 10.37], [-1.68, 6.33, 10.58], [-1.68, 1.69, 10.75], [-3.37, 2.56, 11.37], [-3.37, 4.97, 12.33], [-1.68, 5.82, 12.99], [-1.68, 1.19, 13.15], [-3.37, 3.02, 13.32], [-1.68, 3.87, 13.97], [-1.68, 6.28, 14.93], [-1.68, 0.68, 15.59], [-3.37, 2.51, 15.75], [-1.68, 4.33, 15.92], [-3.37, 5.18, 16.57], [-1.68, 1.14, 17.53], [-3.37, 2.0, 18.19], [-1.68, 3.82, 18.35], [-3.37, 5.65, 18.52], [-3.37, 0.05, 19.18], [-3.38, 2.45, 20.13], [-1.69, 3.32, 20.71], [-3.38, 5.16, 20.93], [-3.38, 0.52, 21.13], [-1.68, 1.37, 21.73], [-1.64, 3.77, 22.64], [-3.35, 4.6, 23.27], [-1.52, 6.31, 23.58], [-1.62, 1.89, 23.63], [-3.27, 2.63, 24.38], [-0.0, 2.27, 7.29], [-5.05, 3.17, 7.73], [0.0, 5.13, 7.87], [-0.0, 0.4, 8.11], [-5.05, 1.17, 8.81], [-5.05, 3.65, 9.69], [0.0, 4.5, 10.37], [-5.05, 6.33, 10.58], [-5.05, 1.69, 10.75], [-0.0, 2.56, 11.37], [-0.0, 4.97, 12.33], [-5.05, 5.82, 12.99], [-5.05, 1.19, 13.15], [-0.0, 3.02, 13.32], [-5.05, 3.87, 13.97], [-5.05, 6.28, 14.93], [-5.05, 0.68, 15.59], [-0.0, 2.51, 15.75], [-5.05, 4.33, 15.92], [0.0, 5.18, 16.57], [-5.05, 1.14, 17.53], [0.0, 2.0, 18.19], [-5.05, 3.82, 18.35], [-0.0, 5.65, 18.52], [0.0, 0.05, 19.17], [0.02, 2.46, 20.13], [-5.04, 3.3, 20.82], [0.02, 5.14, 20.94], [0.01, 0.52, 21.12], [-5.05, 1.34, 21.86], [-5.08, 3.81, 22.75], [-0.01, 4.69, 23.32], [1.49, 6.45, 23.6], [-5.08, 1.91, 23.85], [-0.09, 2.93, 24.44], [-5.63, 2.89, 50.31], [-0.06, 1.19, 48.84], [-2.46, 0.24, 49.29], [-3.45, 2.99, 48.53], [-4.06, 5.79, 47.32], [0.07, 5.46, 47.07], [-0.74, 3.02, 46.68], [-2.58, 0.04, 44.82], [-1.71, 4.01, 44.42], [-4.33, 3.76, 44.07], [-0.07, 0.1, 43.12], [-0.86, 2.89, 42.17], [-3.48, 2.64, 41.83], [-4.3, 0.16, 41.42], [-4.46, 3.77, 39.64], [-5.27, 1.28, 39.23], [-1.16, 1.03, 38.88], [-1.95, 3.83, 37.93], [-4.42, 0.16, 36.98], [1.38, 6.37, 36.64], [0.56, 3.88, 36.23], [-1.28, 1.04, 34.45], [-0.41, 5.01, 34.04], [-3.04, 4.76, 33.7], [-5.51, 1.1, 32.75], [0.44, 3.89, 31.79], [-2.18, 3.64, 31.45], [-3.0, 1.15, 31.04], [-3.19, 4.78, 29.28], [-3.97, 2.34, 28.93], [0.31, 1.35, 28.44], [0.13, 3.75, 26.93], [-2.77, 1.34, 26.82], [-5.19, 1.3, 25.91], [-3.33, 5.06, 25.51]], "relaxed_positions_A": [[-3.37, 2.27, 7.29], [-1.68, 3.17, 7.73], [-3.36, 5.13, 7.87], [-3.37, 0.4, 8.11], [-1.69, 1.17, 8.81], [-1.68, 3.65, 9.69], [-3.37, 4.5, 10.37], [-1.68, 6.33, 10.58], [-1.68, 1.69, 10.75], [-3.37, 2.56, 11.37], [-3.37, 4.97, 12.33], [-1.68, 5.82, 12.99], [-1.68, 1.19, 13.15], [-3.37, 3.02, 13.32], [-1.68, 3.87, 13.97], [-1.68, 6.28, 14.93], [-1.68, 0.68, 15.59], [-3.37, 2.51, 15.75], [-1.68, 4.33, 15.92], [-3.37, 5.18, 16.57], [-1.68, 1.14, 17.53], [-3.37, 2.0, 18.19], [-1.68, 3.82, 18.35], [-3.37, 5.65, 18.52], [-3.37, 0.05, 19.18], [-3.39, 2.46, 20.14], [-1.69, 3.32, 20.73], [-3.38, 5.16, 20.94], [-3.38, 0.52, 21.13], [-1.68, 1.38, 21.73], [-1.64, 3.76, 22.66], [-3.35, 4.63, 23.3], [-1.53, 6.3, 23.56], [-1.62, 1.89, 23.65], [-3.26, 2.61, 24.43], [-0.0, 2.27, 7.29], [-5.05, 3.17, 7.73], [0.0, 5.13, 7.87], [-0.0, 0.4, 8.11], [-5.05, 1.17, 8.81], [-5.05, 3.65, 9.69], [0.0, 4.5, 10.37], [-5.05, 6.33, 10.58], [-5.05, 1.69, 10.75], [-0.0, 2.56, 11.37], [0.0, 4.97, 12.33], [-5.05, 5.82, 12.99], [-5.05, 1.19, 13.15], [0.0, 3.02, 13.32], [-5.05, 3.87, 13.97], [-5.05, 6.28, 14.93], [-5.05, 0.68, 15.59], [0.0, 2.51, 15.75], [-5.05, 4.33, 15.92], [0.0, 5.18, 16.57], [-5.05, 1.14, 17.53], [0.0, 2.0, 18.19], [-5.05, 3.82, 18.35], [0.0, 5.65, 18.52], [0.0, 0.05, 19.17], [0.02, 2.46, 20.14], [-5.04, 3.3, 20.83], [0.02, 5.14, 20.96], [0.01, 0.52, 21.12], [-5.06, 1.34, 21.86], [-5.07, 3.8, 22.77], [-0.01, 4.67, 23.33], [1.47, 6.44, 23.61], [-5.07, 1.9, 23.86], [-0.08, 2.91, 24.44], [-5.62, 2.85, 50.41], [-0.05, 1.16, 48.94], [-2.45, 0.21, 49.39], [-3.45, 2.96, 48.63], [-4.05, 5.76, 47.42], [0.07, 5.43, 47.17], [-0.73, 2.98, 46.78], [-2.58, 0.01, 44.93], [-1.71, 3.98, 44.52], [-4.33, 3.73, 44.17], [-0.07, 0.07, 43.22], [-0.85, 2.86, 42.27], [-3.48, 2.61, 41.93], [-4.29, 0.12, 41.52], [-4.45, 3.74, 39.74], [-5.27, 1.25, 39.33], [-1.15, 1.0, 38.99], [-1.94, 3.79, 38.04], [-4.41, 0.13, 37.08], [1.38, 6.34, 36.74], [0.57, 3.85, 36.33], [-1.28, 1.01, 34.55], [-0.41, 4.98, 34.14], [-3.03, 4.73, 33.8], [-5.5, 1.06, 32.85], [0.45, 3.86, 31.9], [-2.18, 3.61, 31.55], [-2.99, 1.12, 31.14], [-3.14, 4.75, 29.36], [-3.95, 2.31, 29.03], [0.32, 1.37, 28.53], [0.14, 3.72, 26.96], [-2.78, 1.33, 26.88], [-5.19, 1.29, 25.95], [-3.37, 5.06, 25.52]], "largest_force_eV_per_A": 0.023}, "notes_on_the_results": {"warnings": ["The joined cell has rearranged, moving an atom of Te in Ga₂Te₅ by 1.6 Å, and another search could end elsewhere.", "The crystals have begun to react or mix, and the values include that. These atoms have lost at least half of their shortest bonds to their own crystal, and are bonded to the other: 1 Te of Ga₂Te₅ (from Te to C).", "Alone, the slab of Ga₂Te₅ has rearranged, moving an atom of Ga by 1.2 Å. Its bare levels are that slab's, and the work is measured against it."]}, "run_times": ["structure search with the learned potential PET-MAD and D3 (105 atoms): 212 s on 16 vCPUs (AMD EPYC).", "r²SCAN+rVV10 potentials and edges of a bulk crystal in our DFT code, 2 runs (5 to 7 atoms): 4 to 7 s each on 16 vCPUs (AMD EPYC, Intel Xeon).", "HSE06 band edges of a bulk crystal in our DFT code, 2 runs (5 to 7 atoms): 6 to 8 s each on 16 vCPUs (AMD EPYC).", "r²SCAN+rVV10 relaxation of a slab in our DFT code, 3 runs (35 to 105 atoms): 42 to 482 s each on 16 vCPUs (AMD EPYC).", "r²SCAN+rVV10 single point of a slab in our DFT code, 3 runs (35 to 105 atoms): 23 to 162 s each on 16 vCPUs (AMD EPYC)."]}